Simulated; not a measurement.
{"series": "Wet etching of TaO(OH)₂–OTaO(OH)₂ by HF", "what_changes": "the number of explicit waters", "about": "These values are gathered from the members' own records, and the series may have further members that aren't given here. A pair of members is compared in the methods that have both. The methods disagree on it if two put it in opposite orders, each by more than any stated margin, and it's otherwise too close to tell if one is within that margin. Signs are counted likewise. A percentage is null where the mean size is within the margin. Agreement between methods doesn't show that they're right.", "quantities": [{"quantity": "the free-energy barrier at 25 °C, in kJ/mol, as the largest rise from the separate reactants, their complex or an intermediate", "methods_and_checks": ["Each cluster is a free molecule, whose name gives the bond that breaks after a dash, or as atoms 1 and 2 of its SMILES, and one step's rate isn't a film's etch rate. The functionals' values are def2-TZVPD single points by PySCF 2.15.1, in SMD water unless another continuum is named, on B3LYP-D4's structures, which a learned potential proposed, and with B3LYP-D4's vibrations. Any CCSD(T) is Psi4 1.11's DLPNO, with MP2's correction to the basis limit and ωB97M-V's solvation. The separate reactants are the cluster alone, and the etchant with its waters, each at 1 mol/L but for water, which is pure. Every method's barrier is along the path whose top is the lowest found by ωB97M-V, though it may start from a minimum beside that path, and every method's highest free energy is on that same path, which needn't be the lowest by the other methods. These calculations missed their check against measurements. ωB97M-V's barriers are 13 kJ/mol (17%) off on average for molecules in water, and order 49 of 53 clearly different pairs rightly, but its differences are about as far off as the measured ones are large. Against films' etch rates it's 27 kJ/mol (30%) off for Si, Ge and their compounds, and 44 (54%) too low for metals' oxides. It orders only 24 of 35 clear pairs of films rightly, and wrongly makes nitride faster than silica in dilute HF, and Ge slower than Si in H₂O₂.", "A metal starts with at most four neighbours here, fewer than it has in many solids, and so may react far more easily than its film. Its levels include its uptake of water, which is taken to be fast, so they aren't like for like with a nonmetal's. It can take up only the case's own few waters, which it shares with any second metal, so it may still have too few."], "members": [{"member": "no further water molecules", "note": "Binding first.", "ωB97M-V": 71.3, "PBE0-D3(BJ)": 63.2, "r²SCAN-D4": 67.4, "LC-ωPBE-D3(BJ)": 72.2, "ωB97M-V in C-PCM": 87.0}, {"member": "1 further water molecule", "note": "Binding first.", "ωB97M-V": 58.3, "PBE0-D3(BJ)": 52.8, "r²SCAN-D4": 54.3, "LC-ωPBE-D3(BJ)": 58.5, "ωB97M-V in C-PCM": 78.8}, {"member": "2 further water molecules", "note": "Binding first. Its record lists a doubt.", "ωB97M-V": 67.0, "PBE0-D3(BJ)": 62.1, "r²SCAN-D4": 65.7, "LC-ωPBE-D3(BJ)": 67.4, "ωB97M-V in C-PCM": 77.8}, {"member": "3 further water molecules", "note": "Binding first.", "ωB97M-V": 73.5, "PBE0-D3(BJ)": 67.0, "r²SCAN-D4": 63.3, "LC-ωPBE-D3(BJ)": 72.1, "ωB97M-V in C-PCM": 77.9}, {"member": "4 further water molecules", "note": "Binding first. Its record lists a doubt.", "ωB97M-V": 66.3, "PBE0-D3(BJ)": 60.4, "r²SCAN-D4": 63.6, "LC-ωPBE-D3(BJ)": 67.4, "ωB97M-V in C-PCM": 88.7}, {"member": "6 further water molecules", "note": "Binding first.", "ωB97M-V": 62.6, "PBE0-D3(BJ)": 57.1, "r²SCAN-D4": 61.7, "LC-ωPBE-D3(BJ)": 63.3, "ωB97M-V in C-PCM": 76.1}], "agreement": {"margin": 4.0, "all methods": {"on_each_member's_sign": {"agree": 6, "disagree": 0}, "on_each_pair's_order": {"agree": 3, "disagree": 1, "too_close_to_tell": 11}}, "PBE0-D3(BJ) against ωB97M-V": {"on_each_member's_sign": {"agree": 6, "disagree": 0}, "on_each_pair's_order": {"agree": 10, "disagree": 0, "too_close_to_tell": 5}, "mean_difference": -6.07, "mean_absolute_difference_as_percent_of_the_mean_size": 9.1, "mean_absolute_difference_in_changes_between_members_as_percent_of_their_mean_size": 18.9}, "r²SCAN-D4 against ωB97M-V": {"on_each_member's_sign": {"agree": 6, "disagree": 0}, "on_each_pair's_order": {"agree": 6, "disagree": 0, "too_close_to_tell": 9}, "mean_difference": -3.83, "mean_absolute_difference_as_percent_of_the_mean_size": 5.8, "mean_absolute_difference_in_changes_between_members_as_percent_of_their_mean_size": 54.3}, "LC-ωPBE-D3(BJ) against ωB97M-V": {"on_each_member's_sign": {"agree": 6, "disagree": 0}, "on_each_pair's_order": {"agree": 12, "disagree": 0, "too_close_to_tell": 3}, "mean_difference": 0.317, "mean_absolute_difference_as_percent_of_the_mean_size": 1.2, "mean_absolute_difference_in_changes_between_members_as_percent_of_their_mean_size": 14.5}, "ωB97M-V in C-PCM against ωB97M-V": {"on_each_member's_sign": {"agree": 6, "disagree": 0}, "on_each_pair's_order": {"agree": 4, "disagree": 1, "too_close_to_tell": 10}, "mean_difference": 14.6, "mean_absolute_difference_as_percent_of_the_mean_size": 21.9, "mean_absolute_difference_in_changes_between_members_as_percent_of_their_mean_size": 118.0}}}, {"quantity": "the path's highest free energy above the separate reactants at 25 °C, in kJ/mol", "methods_and_checks": ["Each cluster is a free molecule, whose name gives the bond that breaks after a dash, or as atoms 1 and 2 of its SMILES, and one step's rate isn't a film's etch rate. The functionals' values are def2-TZVPD single points by PySCF 2.15.1, in SMD water unless another continuum is named, on B3LYP-D4's structures, which a learned potential proposed, and with B3LYP-D4's vibrations. Any CCSD(T) is Psi4 1.11's DLPNO, with MP2's correction to the basis limit and ωB97M-V's solvation. The separate reactants are the cluster alone, and the etchant with its waters, each at 1 mol/L but for water, which is pure. Every method's barrier is along the path whose top is the lowest found by ωB97M-V, though it may start from a minimum beside that path, and every method's highest free energy is on that same path, which needn't be the lowest by the other methods. These calculations missed their check against measurements. ωB97M-V's barriers are 13 kJ/mol (17%) off on average for molecules in water, and order 49 of 53 clearly different pairs rightly, but its differences are about as far off as the measured ones are large. Against films' etch rates it's 27 kJ/mol (30%) off for Si, Ge and their compounds, and 44 (54%) too low for metals' oxides. It orders only 24 of 35 clear pairs of films rightly, and wrongly makes nitride faster than silica in dilute HF, and Ge slower than Si in H₂O₂.", "A metal starts with at most four neighbours here, fewer than it has in many solids, and so may react far more easily than its film. Its levels include its uptake of water, which is taken to be fast, so they aren't like for like with a nonmetal's. It can take up only the case's own few waters, which it shares with any second metal, so it may still have too few."], "members": [{"member": "no further water molecules", "ωB97M-V": 1.7, "PBE0-D3(BJ)": 1.4, "r²SCAN-D4": -5.8, "LC-ωPBE-D3(BJ)": 2.3, "ωB97M-V in C-PCM": 8.3}, {"member": "1 further water molecule", "ωB97M-V": 1.3, "PBE0-D3(BJ)": 6.9, "r²SCAN-D4": -3.2, "LC-ωPBE-D3(BJ)": 2.0, "ωB97M-V in C-PCM": -18.4}, {"member": "2 further water molecules", "ωB97M-V": -32.1, "PBE0-D3(BJ)": -15.8, "r²SCAN-D4": -34.0, "LC-ωPBE-D3(BJ)": -29.9, "ωB97M-V in C-PCM": -51.4}, {"member": "3 further water molecules", "ωB97M-V": -52.8, "PBE0-D3(BJ)": -32.2, "r²SCAN-D4": -53.1, "LC-ωPBE-D3(BJ)": -53.5, "ωB97M-V in C-PCM": -89.0}, {"member": "4 further water molecules", "ωB97M-V": -69.9, "PBE0-D3(BJ)": -46.3, "r²SCAN-D4": -69.9, "LC-ωPBE-D3(BJ)": -69.2, "ωB97M-V in C-PCM": -101.0}, {"member": "6 further water molecules", "ωB97M-V": -76.7, "PBE0-D3(BJ)": -52.9, "r²SCAN-D4": -76.3, "LC-ωPBE-D3(BJ)": -74.9, "ωB97M-V in C-PCM": -119.1}], "agreement": {"margin": 4.0, "all methods": {"on_each_member's_sign": {"agree": 4, "disagree": 2}, "on_each_pair's_order": {"agree": 14, "disagree": 1}}, "PBE0-D3(BJ) against ωB97M-V": {"on_each_member's_sign": {"agree": 4, "disagree": 0, "too_close_to_tell": 2}, "on_each_pair's_order": {"agree": 14, "disagree": 0, "too_close_to_tell": 1}, "mean_difference": 14.9, "mean_absolute_difference_as_percent_of_the_mean_size": 38.5, "mean_absolute_difference_in_changes_between_members_as_percent_of_their_mean_size": 28.5}, "r²SCAN-D4 against ωB97M-V": {"on_each_member's_sign": {"agree": 4, "disagree": 0, "too_close_to_tell": 2}, "on_each_pair's_order": {"agree": 14, "disagree": 0, "too_close_to_tell": 1}, "mean_difference": -2.3, "mean_absolute_difference_as_percent_of_the_mean_size": 6.2, "mean_absolute_difference_in_changes_between_members_as_percent_of_their_mean_size": 8.7}, "LC-ωPBE-D3(BJ) against ωB97M-V": {"on_each_member's_sign": {"agree": 4, "disagree": 0, "too_close_to_tell": 2}, "on_each_pair's_order": {"agree": 14, "disagree": 0, "too_close_to_tell": 1}, "mean_difference": 0.883, "mean_absolute_difference_as_percent_of_the_mean_size": 2.9, "mean_absolute_difference_in_changes_between_members_as_percent_of_their_mean_size": 2.9}, "ωB97M-V in C-PCM against ωB97M-V": {"on_each_member's_sign": {"agree": 4, "disagree": 0, "too_close_to_tell": 2}, "on_each_pair's_order": {"agree": 14, "disagree": 0, "too_close_to_tell": 1}, "mean_difference": -23.7, "mean_absolute_difference_as_percent_of_the_mean_size": 66.2, "mean_absolute_difference_in_changes_between_members_as_percent_of_their_mean_size": 49.0}}}]}